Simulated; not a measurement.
{"property": "nucleation of a metal on a surface: a small cluster, flat against heaped", "metal": "Cu", "atoms": 4, "substrate": "bare RuAl(110)", "series": ["Cu clusters on bare RuAl(110), by the number of atoms", "Clusters of 4 atoms on bare RuAl(110), by the metal", "Clusters of 4 Cu atoms, by the substrate"], "slab": "The slab was cut from the bulk crystal, with 4 atomic layers. The lowest 2 are held at the bulk's places. Its cell has 64 atoms. In r²SCAN+rVV10 this slab is slightly lower with weak magnetic moments, which may be an artefact of the functional.", "method": "Plane-wave PAW DFT, with a dipole correction, a 3×3 k-mesh and 0.15 eV of Gaussian smearing, from which the energies are extrapolated to none. PBEsol (cutoff 420 eV) chose the structures. r²SCAN+rVV10 (450 eV) and RPBE (420 eV) relaxed those again wherever they give a value, with no wider search. All are on r²SCAN+rVV10's lattice. In the DFT code each final energy had a search for lower electronic states with collinear spins, which doesn't try every magnetic order. There is no spin–orbit, zero-point or thermal term, and no vibrations were calculated. The free atom is in each method's lowest state, which needn't be the real atom's.", "search": "The learned potentials PET-MAD-S v1.6.0 and PET-OMat-S v1.0.0 (with D3) and a third one relaxed 450 random, grown and altered starts, and any that split or came within 4.3 Å of its periodic image was dropped. PBEsol at 420 eV on a 2×2 k-mesh shifted off Γ began to relax 18 of their low structures, and went on with 8, of which 4 had the full settings. A potential also chose some of the relaxations' steps, but every structure here ends on DFT's own forces (at most 0.06 eV/Å, or 0.08 in the other relaxed methods).", "definitions": "A cluster is heaped if an atom sits on top of others, or stands over 1.2 Å above one and clearly further from the slab, so an upright one counts. Any other is called flat, and can be tilted, puckered or even three-dimensional. Either may be a saddle. One under which a bond of the slab has parted counts apart, as reacted. Reactions, alloying and defects weren't searched for. But for their difference, the energies are of the lower of flat and heaped, and a positive binding is a gain.", "known_errors": "This method missed our own marks against measurements. In r²SCAN+rVV10, dimers' binding on metals had a median error of 47% (0.09 eV; always guessing the measured median gives 34%), too strong in 6 of 14, with the right sign in 10 of 11 changes over 0.1 eV. Lone atoms' binding, nearly all on metals, had a median error of 26% (0.53 eV; always guessing the measured median gives 15%), too strong in 21 of 26, with the right sign in 48 of 62 changes over 0.1 eV. Whether the flat cluster of six is the lower gave the observed wetting in 50 of 59 pairs, and wrongly said 'wets' in 9 and 'does not wet' in 0, while guessing that metals alone are wetted gets 50. No nitride, silica or passivated face was among these. A search of twice the effort from another seed, on 25 random pairs of this sort, ended over 0.1 eV lower for 8 of 129 structures and as much higher for 1 (by at most 1.2 eV, or 11% of that one's binding against free atoms). It found 6 forms that the first hadn't, and missed 3. With a denser mesh (and a metal one layer thicker) or a wider sheet, the binding per atom of 12 clusters of four against free atoms moved by at most 0.09 eV (2%). Heaped less flat moved by at most 0.11 eV (10% of its mean size), but for one case whose new search missed the lowest heap, by 2.0 eV.", "doubts": ["Some of these results are doubtful; see the notes after them."], "energies_eV": {"heaped less flat, for the whole cluster (positive if flat is lower)": {"PBEsol": 1.13, "r²SCAN+rVV10": 1.15, "RPBE": 0.81}, "binding per atom, against lone adatoms": {"PBEsol": 0.29, "r²SCAN+rVV10": 0.32, "RPBE": 0.2}, "binding of the last atom, against a lone adatom": {"PBEsol": 0.53, "r²SCAN+rVV10": 0.57, "RPBE": 0.37}, "energy per atom over the bulk metal": {"PBEsol": 0.29, "r²SCAN+rVV10": 0.34, "RPBE": 0.16}, "binding per atom, against free atoms": {"PBEsol": 3.79, "r²SCAN+rVV10": 3.79, "RPBE": 2.88}, "binding against two clusters, of 2 and 2 atoms": {"PBEsol": 0.59, "r²SCAN+rVV10": 0.67, "RPBE": 0.33}}, "agreement_on_the_sign": {"heaped less flat, for the whole cluster (positive if flat is lower)": "all 3 methods agree", "binding per atom, against lone adatoms": "all 3 methods agree"}, "structures_in_PBEsol": {"surface_cell_ang": [[11.91, 0.0], [-5.95, 8.42]], "flat": {"shape": "planar", "raised_atoms": 0, "distances_between_neighbours_ang": [2.48, 2.48, 2.48, 2.48, 2.6], "each_atom's_nearest_in_the_slab_ang": ["Al 2.36, Al 2.50, Ru 2.71, Ru 2.71", "Ru 2.47, Ru 2.47, Al 2.76", "Ru 2.47, Ru 2.47, Al 2.76", "Al 2.36, Al 2.50, Ru 2.71, Ru 2.71"], "heights_over_the_clean_slab's_highest_atom_but_H_ang": [1.77, 1.92, 1.92, 1.77], "largest_move_of_a_slab_atom_but_H_ang": 0.2, "bader_charge_e": -0.84, "atoms'_Hirshfeld_moments_muB": [0.0, 0.0, 0.0, 0.0], "moment_of_the_cell_muB": 0.0, "work_function_eV": 4.57, "binding_within_the_cluster_lifted_off_and_frozen_eV": 6.59, "binding_of_that_frozen_cluster_to_the_slab_eV": 8.56, "distance_to_its_periodic_image_ang": 7.3, "atoms_from_its_middle_ang": ["Cu 1.30 0.00 -0.08", "Cu 0.00 -2.11 0.08", "Cu 0.00 2.11 0.08", "Cu -1.30 0.00 -0.08"], "nearest_slab_atoms_ang": ["Al 0.00 0.00 -2.05", "Ru -1.59 -2.07 -1.81", "Ru -1.59 2.07 -1.81", "Ru 1.59 -2.07 -1.81", "Ru 1.59 2.07 -1.81", "Al -3.08 0.00 -1.83", "Al 3.08 0.00 -1.83", "Al 0.00 -4.13 -1.80", "Al 0.00 4.13 -1.80"]}, "heaped": {"shape": "three-dimensional", "raised_atoms": 1, "distances_between_neighbours_ang": [2.36, 2.36, 2.36, 2.51, 2.51, 2.76], "each_atom's_nearest_in_the_slab_ang": ["Ru 3.94", "Ru 2.45, Ru 2.54, Al 2.57", "Ru 2.45, Ru 2.53, Al 2.58", "Al 2.47, Al 2.47, Ru 2.52"], "heights_over_the_clean_slab's_highest_atom_but_H_ang": [3.71, 1.9, 1.9, 1.87], "largest_move_of_a_slab_atom_but_H_ang": 0.07, "bader_charge_e": -0.54, "atoms'_Hirshfeld_moments_muB": [0.0, 0.0, 0.0, 0.0], "moment_of_the_cell_muB": 0.0, "work_function_eV": 4.32, "binding_within_the_cluster_lifted_off_and_frozen_eV": 6.08, "binding_of_that_frozen_cluster_to_the_slab_eV": 7.95, "distance_to_its_periodic_image_ang": 7.8, "atoms_from_its_middle_ang": ["Cu 0.00 -0.05 1.37", "Cu 1.38 -0.68 -0.45", "Cu -1.38 -0.68 -0.45", "Cu 0.00 1.41 -0.48"], "nearest_slab_atoms_ang": ["Ru 0.00 -1.13 -2.43", "Al -1.56 1.04 -2.36", "Al 1.56 1.04 -2.36", "Ru 0.00 3.10 -2.35", "Ru -3.02 -1.09 -2.33", "Ru 3.02 -1.10 -2.33", "Al -1.50 -3.17 -2.31", "Al 1.51 -3.17 -2.31"]}}, "lone_adatom": {"binding_against_the_free_atom_eV": {"PBEsol": 3.5, "r²SCAN+rVV10": 3.47, "RPBE": 2.68}, "in_PBEsol": {"each_atom's_nearest_in_the_slab_ang": ["Ru 2.43, Ru 2.43, Al 2.74, Al 2.75"], "heights_over_the_clean_slab's_highest_atom_but_H_ang": [1.84], "largest_move_of_a_slab_atom_but_H_ang": 0.08, "bader_charge_e": -0.11, "atoms'_Hirshfeld_moments_muB": [0.0], "moment_of_the_cell_muB": 0.0, "work_function_eV": 4.57}}, "free_atom's_unpaired_electrons": {"PBEsol": 1.0, "r²SCAN+rVV10": 1.0, "RPBE": 1.0}, "bulk_metal_cohesive_energy_eV": {"PBEsol": 4.08, "r²SCAN+rVV10": 4.14, "RPBE": 3.04}, "clean_slab_in_PBEsol": {"work_function_eV": 4.78}, "other_runs": "Those of the lone adatom, the clean slab and the other references are in this pair's record of two atoms, and each smaller cluster's in its own.", "notes_on_the_results": {"doubts": ["The program questioned the state or energy of the lone adatom in r²SCAN+rVV10 (lower_energy_magnetic_state), the flat cluster of 3 in r²SCAN+rVV10 (lower_energy_magnetic_state), the heaped cluster of 3 in r²SCAN+rVV10 (unconfirmed_state), the heaped cluster in r²SCAN+rVV10 (lower_energy_magnetic_state) and the clean slab in r²SCAN+rVV10 (lower_energy_magnetic_state).", "The clean slab is magnetic in r²SCAN+rVV10, which may be an artefact, and the energies there include whatever of that magnetism the metal quenches."]}, "run_times": ["relaxations with a learned potential, and not DFT, 5 runs (68 atoms): 1 to 15 s each on one shared H100.", "search for a cluster's structures on the learned potential PET-MAD-S v1.6.0 (68 atoms): 158 s on 8 vCPUs (Intel Xeon).", "search for a cluster's structures on the learned potential PET-OMat-S v1.0.0 (68 atoms): 127 s on 8 vCPUs (Intel Xeon).", "PBEsol points of a first look at a cluster, in the DFT code, 7 runs (68 atoms): 36 to 47 s each on 8 vCPUs (AMD EPYC, Intel Xeon).", "PBEsol points of a first look at a cluster (first steps chosen on PET-OMat-S v1.0.0, corrected to them), in the DFT code, 4 runs (68 atoms): 36 to 83 s each on 8 vCPUs (AMD EPYC, Intel Xeon).", "PBEsol points of a first look at a cluster (first steps chosen on PET-MAD-S v1.6.0, corrected to them), in the DFT code, 7 runs (68 atoms): 35 to 57 s each on 8 vCPUs (AMD EPYC, Intel Xeon).", "PBEsol points that relax a cluster (first steps chosen on PET-MAD-S v1.6.0, corrected to them), in the DFT code (68 atoms): 44 s on 8 vCPUs (AMD EPYC).", "PBEsol points that relax a cluster, with the search for lower states (first steps chosen on PET-MAD-S v1.6.0, corrected to them), in the DFT code, 4 runs (68 atoms): 171 to 794 s each on 16 vCPUs (AMD EPYC, Intel Xeon).", "r²SCAN+rVV10 points that relax a cluster, with the search for lower states (first steps chosen on PET-MAD-S v1.6.0, corrected to them), in the DFT code, 2 runs (68 atoms): 952 to 1,211 s each on 16 vCPUs (Intel Xeon).", "RPBE points that relax a cluster, with the search for lower states (first steps chosen on PET-MAD-S v1.6.0, corrected to them), in the DFT code, 2 runs (68 atoms): 658 to 1,231 s each on 16 vCPUs (Intel Xeon).", "PBEsol single points of a cluster lifted off its slab, with the search for lower states, in the DFT code, 2 runs (4 atoms): 37 to 46 s each on 8 vCPUs (Intel Xeon)."]}